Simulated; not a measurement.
{"formula": "La8Si5As", "space_group": "I-4", "property": "magnetic ground state among collinear orders", "method": {"name": "r²SCAN", "program": "dft", "known_error": "On metals with no moment on V to Ni or in an f shell in our tests, it told rightly whether a magnet has a net moment or is an antiferromagnet in 4 of 7, gave moments to 7 of 18 that have no magnetic order, and made weak magnets' moments several times too large. Its competing phases and elements may have used any of our builds. Put on one zero, their energies agreed within 0.13 meV per atom in nine of ten, but about one magnetic run in fifty ended in another state."}, "structure": {"cell": {"a": 9.327, "c": 9.324}, "sites": [["La", "8g", 0.0663, 0.3161, 0.94], ["La", "8g", 0.0683, 0.1828, 0.3087], ["Si", "2a", 0, 0, 0], ["Si", "8g", 0.1253, 0.2489, 0.625], ["As", "2c", 0, 0.5, 0.25]], "relaxed_in": "r²SCAN", "starting_structure": "a guess, made by putting other elements into another crystal's structure, and relaxing or resizing it with learned potentials"}, "values": {"magnetic_order": "none", "kind_of_order_is_decided_in_this_method": true, "net_moment_μB_per_formula_unit": 0.0}, "ground_state": {"method": "r²SCAN", "program": "dft", "energy_above_hull_meV_per_atom": 2}, "notes_on_the_results": {"notes": ["No lower state came from starting with parallel spins."]}}